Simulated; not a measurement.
{"property": "nucleation of a metal on a surface: a small cluster, flat against heaped", "metal": "Ag", "atoms": 6, "substrate": "Ta(110)", "series": ["Ag clusters on Ta(110), by the number of atoms", "Clusters of 6 atoms on Ta(110), by the metal", "Clusters of 6 Ag atoms, by the substrate"], "slab": "The slab was cut from the bulk crystal, and its lowest 48 atoms are held. Its cell has 96 atoms.", "method": "Plane-wave PAW DFT, with a dipole correction, a 3×3 k-mesh and 0.15 eV of Gaussian smearing, from which the energies are extrapolated to none. r²SCAN+rVV10 (cutoff 450 eV) chose the structures. RPBE (420 eV) and PBEsol (420 eV) relaxed those again wherever they give a value, with no wider search. Each of these has its own lattice constant. In the DFT code each final energy had a search for lower electronic states with collinear spins, which doesn't try every magnetic order. There is no spin–orbit, zero-point or thermal term, and no vibrations were calculated. The free atom is in each method's lowest state, which needn't be the real atom's.", "search": "The learned potentials PET-MAD-S v1.6.0 and PET-OMat-S v1.0.0 (with D3) relaxed 200 random, grown and altered starts, and any that split or came within 4.3 Å of its periodic image was dropped. r²SCAN+rVV10 at 450 eV on a 2×2 k-mesh shifted off Γ began to relax 22 of their low structures, and went on with 8, of which 4 had the full settings. A potential also chose some of the relaxations' steps, but every structure here ends on DFT's own forces (at most 0.06 eV/Å, or 0.08 in the other relaxed methods).", "definitions": "A cluster is heaped if an atom sits on top of others, or stands over 1.2 Å above one and clearly further from the slab, so an upright one counts. Any other is called flat, and can be tilted, puckered or even three-dimensional. Either may be a saddle. One under which a bond of the slab has parted counts apart, as reacted. Reactions, alloying and defects weren't searched for. But for their difference, the energies are of the lower of flat and heaped, and a positive binding is a gain.", "known_errors": "This method missed our own marks against measurements. In r²SCAN+rVV10, dimers' binding on metals had a median error of 47% (0.09 eV; always guessing the measured median gives 34%), too strong in 6 of 14, with the right sign in 10 of 11 changes over 0.1 eV. Lone atoms' binding, nearly all on metals, had a median error of 26% (0.53 eV; always guessing the measured median gives 15%), too strong in 21 of 26, with the right sign in 48 of 62 changes over 0.1 eV. Whether the flat cluster of six is the lower gave the observed wetting in 50 of 59 pairs, and wrongly said 'wets' in 9 and 'does not wet' in 0, while guessing that metals alone are wetted gets 50. No nitride, silica or passivated face was among these. A search of twice the effort from another seed, on 25 random pairs of this sort, ended over 0.1 eV lower for 8 of 129 structures and as much higher for 1 (by at most 1.2 eV, or 11% of that one's binding against free atoms). It found 6 forms that the first hadn't, and missed 3. With a denser mesh (and a metal one layer thicker) or a wider sheet, the binding per atom of 12 clusters of four against free atoms moved by at most 0.09 eV (2%). Heaped less flat moved by at most 0.11 eV (10% of its mean size), but for one case whose new search missed the lowest heap, by 2.0 eV.", "energies_eV": {"heaped less flat, for the whole cluster (positive if flat is lower)": {"r²SCAN+rVV10": 1.06, "RPBE": 0.91, "PBEsol": 1.0}, "binding per atom, against lone adatoms": {"r²SCAN+rVV10": 0.01, "RPBE": -0.08, "PBEsol": 0.04}, "binding of the last atom, against a lone adatom": {"r²SCAN+rVV10": -0.07, "RPBE": -0.27, "PBEsol": -0.01}, "energy per atom over the bulk metal": {"r²SCAN+rVV10": -0.3, "RPBE": -0.5, "PBEsol": -0.3}, "binding per atom, against free atoms": {"r²SCAN+rVV10": 3.47, "RPBE": 2.52, "PBEsol": 3.39}, "binding against two clusters, of 4 and 2 atoms": {"r²SCAN+rVV10": -0.03, "RPBE": -0.25, "PBEsol": 0.03}, "binding against two clusters, of 3 and 3 atoms": {"r²SCAN+rVV10": -0.02, "RPBE": -0.25, "PBEsol": 0.04}}, "agreement_on_the_sign": {"heaped less flat, for the whole cluster (positive if flat is lower)": "all 3 methods agree", "binding per atom, against lone adatoms": "too close to tell, as a value is within 0.04 eV of zero"}, "structures_in_r²SCAN+rVV10": {"surface_cell_ang": [[11.41, -8.07], [7.61, 10.76]], "flat": {"shape": "planar", "raised_atoms": 0, "distances_between_neighbours_ang": [2.91, 2.91, 2.93, 2.93, 2.97, 2.97, 3.25, 3.28, 3.29], "each_atom's_nearest_in_the_slab_ang": ["Ta 2.78, Ta 2.79, Ta 3.10", "Ta 2.76, Ta 2.83", "Ta 2.76, Ta 2.83", "Ta 2.77, Ta 2.77, Ta 3.07", "Ta 2.72, Ta 2.80, Ta 3.12", "Ta 2.72, Ta 2.80, Ta 3.12"], "heights_over_the_clean_slab's_highest_atom_but_H_ang": [2.28, 2.26, 2.26, 2.2, 2.19, 2.19], "largest_move_of_a_slab_atom_but_H_ang": 0.12, "bader_charge_e": -2.24, "atoms'_Hirshfeld_moments_muB": [0.0, 0.0, 0.0, 0.0, 0.0, 0.0], "moment_of_the_cell_muB": 0.0, "work_function_eV": 4.22, "binding_within_the_cluster_lifted_off_and_frozen_eV": 7.85, "binding_of_that_frozen_cluster_to_the_slab_eV": 12.98, "distance_to_its_periodic_image_ang": 6.6, "atoms_from_its_middle_ang": ["Ag 1.37 -0.97 0.05", "Ag -1.60 -0.86 0.03", "Ag 0.28 1.79 0.03", "Ag -2.65 1.87 -0.03", "Ag -0.60 -3.60 -0.04", "Ag 3.19 1.76 -0.04"], "nearest_slab_atoms_ang": ["Ta 2.21 0.43 -2.20", "Ta 0.33 -2.23 -2.21", "Ta -0.70 0.50 -2.20", "Ta -1.53 3.23 -2.18", "Ta -3.55 0.36 -2.18", "Ta 4.20 3.18 -2.23", "Ta -1.60 -5.02 -2.23", "Ta 1.33 3.20 -2.19", "Ta -2.58 -2.32 -2.19", "Ta -4.43 3.13 -2.19", "Ta 3.15 -2.23 -2.16", "Ta 5.06 0.47 -2.18", "Ta 1.25 -4.93 -2.18"]}, "heaped": {"shape": "three-dimensional", "raised_atoms": 1, "distances_between_neighbours_ang": [2.69, 2.71, 2.85, 2.9, 2.9, 2.91, 2.92, 2.92, 3.0, 3.27], "each_atom's_nearest_in_the_slab_ang": ["Ta 2.79, Ta 2.86, Ta 3.15", "Ta 2.81, Ta 2.83, Ta 3.15, Ta 3.17", "Ta 2.75, Ta 2.84, Ta 3.11", "Ta 4.14", "Ta 2.74, Ta 2.79, Ta 3.12", "Ta 2.74, Ta 2.81"], "heights_over_the_clean_slab's_highest_atom_but_H_ang": [2.3, 2.27, 2.25, 4.22, 2.19, 2.2], "largest_move_of_a_slab_atom_but_H_ang": 0.12, "bader_charge_e": -1.89, "atoms'_Hirshfeld_moments_muB": [0.0, 0.0, 0.0, 0.0, 0.0, 0.0], "moment_of_the_cell_muB": 0.0, "work_function_eV": 4.4, "binding_within_the_cluster_lifted_off_and_frozen_eV": 8.02, "binding_of_that_frozen_cluster_to_the_slab_eV": 11.74, "distance_to_its_periodic_image_ang": 8.4, "atoms_from_its_middle_ang": ["Ag -1.79 0.65 -0.27", "Ag 1.83 -2.00 -0.31", "Ag 1.12 0.76 -0.32", "Ag -0.03 -0.67 1.65", "Ag -0.05 3.42 -0.38", "Ag -1.08 -2.16 -0.37"], "nearest_slab_atoms_ang": ["Ta -0.99 2.03 -2.55", "Ta -1.99 -3.43 -2.62", "Ta 1.91 2.14 -2.57", "Ta 0.94 4.84 -2.58", "Ta -0.01 -0.67 -2.50", "Ta 0.86 -3.41 -2.53", "Ta 2.86 -0.58 -2.52", "Ta -2.91 -0.71 -2.52", "Ta -1.91 4.73 -2.51", "Ta 3.71 -3.31 -2.50", "Ta -3.78 1.99 -2.49"]}}, "lone_adatom": {"binding_against_the_free_atom_eV": {"r²SCAN+rVV10": 3.46, "RPBE": 2.59, "PBEsol": 3.35}, "in_r²SCAN+rVV10": {"each_atom's_nearest_in_the_slab_ang": ["Ta 2.75, Ta 2.75, Ta 3.11, Ta 3.11"], "heights_over_the_clean_slab's_highest_atom_but_H_ang": [2.14], "largest_move_of_a_slab_atom_but_H_ang": 0.09, "bader_charge_e": -0.41, "atoms'_Hirshfeld_moments_muB": [0.0], "moment_of_the_cell_muB": 0.0, "work_function_eV": 4.77}}, "free_atom's_unpaired_electrons": {"r²SCAN+rVV10": 1.0, "RPBE": 1.0, "PBEsol": 1.0}, "bulk_metal_cohesive_energy_eV": {"r²SCAN+rVV10": 3.17, "RPBE": 2.02, "PBEsol": 3.09}, "clean_slab_in_r²SCAN+rVV10": {"work_function_eV": 4.99}, "other_runs": "Those of the lone adatom, the clean slab and the other references are in this pair's record of two atoms, and each smaller cluster's in its own.", "run_times": ["search for a cluster's structures on the learned potential PET-MAD-S v1.6.0 (102 atoms): 323 s on 8 vCPUs (AMD EPYC).", "search for a cluster's structures on the learned potential PET-OMat-S v1.0.0 (102 atoms): 211 s on 8 vCPUs (AMD EPYC).", "r²SCAN+rVV10 points of a first look at a cluster (first steps chosen on PET-MAD-S v1.6.0, corrected to them), in the DFT code, 11 runs (102 atoms): 343 to 739 s each on 8 vCPUs (AMD EPYC, Intel Xeon).", "r²SCAN+rVV10 points of a first look at a cluster (first steps chosen on PET-OMat-S v1.0.0, corrected to them), in the DFT code, 11 runs (102 atoms): 320 to 916 s each on 8 vCPUs (AMD EPYC, Intel Xeon).", "r²SCAN+rVV10 points that relax a cluster, with the search for lower states (first steps chosen on PET-OMat-S v1.0.0, corrected to them), in the DFT code, 2 runs (102 atoms): 818 to 1,379 s each on 32 vCPUs (AMD EPYC, Intel Xeon).", "r²SCAN+rVV10 points that relax a cluster, with the search for lower states (first steps chosen on PET-MAD-S v1.6.0, corrected to them), in the DFT code, 2 runs (102 atoms): 958 to 1,203 s each on 32 vCPUs (AMD EPYC).", "RPBE points that relax a cluster, with the search for lower states (first steps chosen on PET-OMat-S v1.0.0, corrected to them), in the DFT code (102 atoms): 572 s on 32 vCPUs (AMD EPYC).", "PBEsol points that relax a cluster, with the search for lower states (first steps chosen on PET-OMat-S v1.0.0, corrected to them), in the DFT code (102 atoms): 337 s on 32 vCPUs (AMD EPYC).", "r²SCAN+rVV10 single points of a cluster lifted off its slab, with the search for lower states, in the DFT code, 2 runs (6 atoms): 31 to 54 s each on 8 vCPUs (AMD EPYC).", "RPBE points that relax a cluster, with the search for lower states (first steps chosen on PET-MAD-S v1.6.0, corrected to them), in the DFT code (102 atoms): 366 s on 32 vCPUs (AMD EPYC).", "PBEsol points that relax a cluster, with the search for lower states (first steps chosen on PET-MAD-S v1.6.0, corrected to them), in the DFT code (102 atoms): 310 s on 32 vCPUs (AMD EPYC)."]}